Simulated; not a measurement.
{"material": "I-42d MgSiAs₂(001) on C2/m AlNbO₄(001)", "family": "junctions of semiconductors and insulators", "design": {"substrate": "AlNbO4", "film": "MgSiAs2", "fit": 1}, "method": "One abrupt interface between two stoichiometric slabs in vacuum, at 0 K, with the film strained to the substrate. Indices are on the axes of each space group's standard setting. Each crystal was relaxed beforehand in r²SCAN+rVV10 in VASP. The learned potential PET-MAD ranked its faces and endings, and with D3 chose the arrangement, and but for magnetic metals and some other magnets set the film's thinning and inner displacements and each slab's far face, which DFT holds as they are. r²SCAN+rVV10 in our DFT code (PAW, 480 eV, dipole correction) relaxed up to 6 Å on each side of the interface, and the same atoms of each slab alone, for up to three pairs of endings. The values are those of the pair with the highest work of separation less the cost of its two cuts, which is the potential's less what the bare slabs gain in DFT. Band edges are those of the unstrained bulk crystals in HSE06, plus any spin–orbit shift from r²SCAN in VASP, lined up by the atoms' potentials in each slab's middle, and followed to the interface along any field there.", "check_against_measurements": {"summary": "The valence offsets were compared with published measurements on 103 pairs, whatever face was measured, and the conduction offsets on 40, many of them derived from measured gaps. They were 0.91 and 0.93 eV off (root mean square). Half of the valence offsets were within 0.38 eV, but 19 missed by over 1 eV, and the worst by 3.9 eV. Sorted afterwards, those with a face that is said to be made neutral by a partly filled plane, or with a warning of a field, did no better than predicting no change, and those with a gap of over 6 eV were about 1.2 eV off. The work and the dipole are unchecked. About a fifth of the library was added after this comparison: most of its magnets, ordered alloys and semimetals, every crystal of over 24 atoms, and those with Pr, Nd or a noble gas.", "properties": {"valence offset": {"bar": "missed, with a mean error in a change of 0.92 eV, against a bar of 0.35 and 1.76 for predicting no change", "least_change_taken_as_resolved": "0.95 eV"}, "conduction offset": {"bar": "missed, with a mean error in a change of 0.70 eV, against a bar of 0.35 and 1.42 for predicting no change", "least_change_taken_as_resolved": "0.95 eV"}}}, "known_limit": "Our DFT code often warns that a k-mesh, which is shifted off Γ, lacks the crystal's symmetry. For 107 bulk crystals with that warning, the HSE06 gaps were within 0.1 eV of VASP's. Its effect on the slabs is untested.", "warnings": ["Nothing tests how far the two crystals would react in time, or whether this interface could be grown. Other faces, endings or oxygen contents can give very different values."], "caution": "Some of these results are doubtful; see the notes after them.", "substrate": {"formula": "AlNbO4", "space_group": "C2/m", "lattice_lengths_A": [12.107, 3.755, 6.469], "face": "(001)", "cells_in_the_ending": 1, "outer_planes_before_relaxing": "AlO₂, NbO at 0.5 Å, O at 2.1 Å, O at 2.4 Å", "on_the_relaxed_bare_face": "each element's outermost atom lies at a depth of 0.0 Å for O, 0.4 Å for Al and 0.6 Å for Nb", "hse06_gap_eV": 5.12, "r2scan_rvv10_gap_without_spin_orbit_coupling_eV": 4.04, "spin_orbit_coupling_included": true, "bare_ionisation_energy_eV": 8.36, "bare_electron_affinity_eV": 3.25}, "film": {"formula": "MgSiAs2", "space_group": "I-42d", "lattice_lengths_A": [5.901, 5.901, 10.67], "face": "(001)", "cells_in_the_ending": 1, "outer_planes_before_relaxing": "As, MgSi at 1.3 Å, As₂ at 2.7 Å (the cut goes through a plane of As₂, and leaves it partly filled, with As)", "on_the_relaxed_bare_face": "each element's outermost atom lies at a depth of 0.0 Å for As, 1.2 Å for Mg and 1.7 Å for Si", "note": "The lattice lengths are the unstrained crystal's, and the bare levels the strained film's.", "hse06_gap_eV": 1.76, "r2scan_rvv10_gap_without_spin_orbit_coupling_eV": 1.47, "spin_orbit_coupling_included": true, "bare_ionisation_energy_eV": 5.22, "bare_electron_affinity_eV": 3.47}, "fit": "2 cells of MgSiAs₂(001) on 3 of AlNbO₄(001), with [110] along [1-30], in 68.2 Å² and 180 atoms; the film is strained by +2.6% and −4.5% in the plane and +1.7% along its normal", "values": {"valence_offset_eV": 3.43, "conduction_offset_eV": 0.07, "work_of_separation_J_per_m2": 0.56, "shortest_distance_across_A": 2.02, "interface_dipole_eV": 0.29, "alignment": "between types I and II, as the two conduction edges are nearly level"}, "standard_errors": {}, "definitions": {"valence_offset_eV": "The film's valence edge less the substrate's.", "conduction_offset_eV": "The film's conduction edge less the substrate's.", "work_of_separation_J_per_m2": "The energy to part the interface into two relaxed slabs, with the film still strained.", "shortest_distance_across_A": "The shortest distance between an atom of the substrate and one of the film.", "interface_dipole_eV": "How far joining raises the film's levels against the substrate's, from where a common vacuum level puts them."}, "search": ["the learned potential PET-MAD, with D3's dispersion, relaxed 32 placings, and has a work of separation of 0.56 J/m² for this one", "AlNbO₄ ends, before relaxing and in one cell of its face, in AlO₂, NbO at 0.5 Å, O at 2.1 Å, O at 2.4 Å", "MgSiAs₂ ends, before relaxing and in one cell of its face, in As, MgSi at 1.3 Å, As₂ at 2.7 Å (the cut goes through a plane of As₂, and leaves it partly filled, with As)"], "other_endings": [], "bonding": "shortest distance across 2.02 Å (Mg–O, the film's atom first); contacts within 1.17 times their covalent radii and 0.7 Å of both atoms' shortest: Mg–O 2.9 per nm² at 2.02–2.03 Å, As–Al 2.9 per nm² at 2.62–2.65 Å, As–Nb 1.5 per nm² at 3.25 Å", "structure": {"cell_A": [[-5.632, -6.054, 0.0], [5.632, -6.054, 0.0], [0.0, 0.0, 56.0]], "symbols": "O O Al O Nb O O Nb O Al O O O O Al O Nb O O Nb O Al O O O O Al O Nb O O Nb O Al O O O O Al O Nb O O Nb O Al O O O O Al O Nb O O Nb O Al O O O O Al O Nb O O Nb O Al O O O O Al O Nb O O Nb O Al O O O O Al O Nb O O Nb O Al O O O O Al O Nb O O Nb O Al O O As Mg Si As As Mg Si As As Mg Si As As Mg Si As As Mg Si As As Mg Si As As Mg Si As As Mg Si As As Mg Si As As Mg Si As As Mg Si As As Mg Si As As Mg Si As As Mg Si As As Mg Si As As Mg Si As As Mg Si As As Mg Si As", "substrate_atoms": 108, "positions_from_the_learned_potential_A": [[-0.0, -4.01, 6.6], [3.76, -7.83, 6.74], [0.0, -2.21, 6.98], [0.0, -0.22, 6.86], [-0.0, -5.75, 7.25], [-0.0, -2.32, 8.77], [-0.0, -5.62, 9.04], [-0.0, -2.17, 10.56], [3.75, -7.7, 10.76], [-0.0, -5.76, 10.89], [0.0, -0.05, 11.11], [-0.0, -3.94, 11.15], [-0.0, -2.0, 12.84], [-0.0, -5.88, 12.87], [0.0, -0.18, 13.08], [-1.88, -4.3, 13.25], [-0.0, -3.77, 13.46], [0.0, -0.33, 14.91], [-0.0, -3.63, 15.24], [0.0, -0.19, 16.7], [-0.0, -5.72, 16.9], [-0.0, -3.78, 17.07], [-1.88, -4.13, 17.28], [-0.0, -1.96, 17.31], [-0.01, -0.02, 19.0], [0.0, -3.89, 19.07], [-1.88, -4.26, 19.24], [-1.88, -2.33, 19.48], [-0.01, -1.77, 19.63], [-1.93, -4.52, 21.1], [-0.01, -1.46, 21.42], [-1.92, -4.36, 22.87], [0.03, -3.69, 22.85], [0.21, -1.78, 23.18], [-2.31, -2.53, 23.22], [-1.58, -6.16, 23.85], [-1.88, -10.06, 6.6], [-3.75, -7.83, 6.74], [-1.88, -8.27, 6.98], [-1.88, -6.28, 6.86], [3.75, -5.75, 7.25], [-1.88, -8.37, 8.77], [3.75, -5.62, 9.04], [-1.88, -8.22, 10.56], [-3.76, -7.7, 10.76], [3.75, -5.76, 10.89], [-1.88, -6.11, 11.11], [-1.88, -9.99, 11.15], [-1.88, -8.06, 12.84], [3.75, -5.88, 12.87], [-1.88, -6.23, 13.08], [1.88, -4.3, 13.25], [-1.88, -9.82, 13.46], [-1.88, -6.39, 14.91], [-1.88, -9.68, 15.24], [-1.88, -6.24, 16.7], [3.75, -5.72, 16.9], [-1.88, -9.84, 17.07], [1.88, -4.13, 17.28], [-1.88, -8.01, 17.31], [-1.87, -6.08, 19.0], [-1.88, -9.94, 19.01], [1.89, -4.25, 19.22], [1.88, -2.3, 19.45], [-1.87, -7.84, 19.59], [2.07, -4.42, 21.06], [-1.79, -7.64, 21.39], [1.91, -4.22, 22.81], [-1.87, -9.79, 23.4], [-1.8, -7.87, 23.15], [-3.65, -8.17, 23.32], [1.86, -5.91, 23.56], [1.88, -10.06, 6.6], [0.0, -7.83, 6.74], [1.88, -8.27, 6.98], [1.88, -6.28, 6.86], [-3.76, -5.75, 7.25], [1.88, -8.37, 8.77], [-3.76, -5.62, 9.04], [1.87, -8.22, 10.56], [-0.0, -7.7, 10.76], [-3.75, -5.76, 10.89], [1.88, -6.11, 11.11], [1.88, -9.99, 11.15], [1.88, -8.06, 12.84], [-3.75, -5.88, 12.87], [1.88, -6.23, 13.08], [0.0, -10.35, 13.25], [1.88, -9.82, 13.46], [1.88, -6.39, 14.91], [1.88, -9.68, 15.24], [1.88, -6.24, 16.7], [-3.75, -5.72, 16.9], [1.88, -9.84, 17.07], [-0.0, -10.19, 17.28], [1.88, -8.01, 17.31], [1.87, -6.07, 18.99], [1.87, -9.96, 19.05], [-0.01, -10.31, 19.22], [0.0, -8.38, 19.4], [1.87, -7.83, 19.59], [-0.11, -10.52, 21.09], [1.78, -7.57, 21.37], [-0.02, -10.47, 22.86], [-3.83, -4.64, 23.19], [1.77, -7.66, 23.17], [0.12, -8.47, 23.27], [5.25, -6.16, 23.78], [0.89, -5.57, 49.4], [4.41, -6.33, 48.13], [1.17, -4.15, 47.74], [2.95, -4.92, 46.5], [-0.02, -2.35, 46.77], [1.49, -6.75, 45.35], [-1.28, -9.64, 45.18], [-2.54, -8.16, 43.87], [-0.03, -5.16, 43.92], [1.51, -3.61, 42.51], [4.32, -6.64, 42.56], [0.1, -1.86, 41.18], [2.92, -5.35, 41.18], [-1.31, -9.66, 39.84], [1.51, -6.63, 39.81], [0.28, -5.12, 38.47], [-2.9, -8.15, 38.47], [4.33, -6.63, 37.09], [1.51, -3.61, 37.13], [2.91, -4.89, 35.75], [0.11, -2.33, 35.75], [1.51, -6.63, 34.42], [-1.31, -9.66, 34.39], [-2.53, -8.15, 33.04], [-0.08, -5.12, 33.04], [1.51, -3.61, 31.66], [4.32, -6.64, 31.7], [0.02, -1.96, 30.29], [2.96, -5.28, 30.37], [-1.31, -9.6, 28.9], [1.56, -6.64, 29.11], [0.35, -5.26, 27.7], [-2.76, -7.94, 27.48], [4.77, -6.49, 25.68], [1.21, -3.35, 26.78], [-0.51, -2.96, 25.49], [-4.74, -5.57, 49.4], [-1.22, -6.33, 48.13], [1.17, -10.2, 47.74], [-2.68, -4.92, 46.5], [-0.02, -8.4, 46.77], [-4.15, -6.75, 45.35], [-1.28, -3.59, 45.18], [3.09, -8.16, 43.87], [-0.03, -11.21, 43.92], [1.51, -9.66, 42.51], [-1.31, -6.64, 42.56], [0.1, -7.92, 41.18], [-2.71, -5.35, 41.18], [-1.31, -3.61, 39.84], [-4.12, -6.63, 39.81], [0.28, -11.18, 38.47], [2.73, -8.15, 38.47], [-1.31, -6.63, 37.09], [1.51, -9.66, 37.13], [-2.72, -4.89, 35.75], [0.11, -8.38, 35.75], [-4.13, -6.63, 34.42], [-1.31, -3.61, 34.39], [3.1, -8.15, 33.04], [-0.08, -11.17, 33.04], [1.51, -9.66, 31.66], [-1.31, -6.64, 31.7], [0.1, -7.95, 30.36], [-2.75, -5.36, 30.31], [-1.42, -3.66, 28.8], [-4.18, -6.68, 28.97], [0.29, -11.18, 27.63], [2.88, -7.78, 27.52], [-1.5, -5.82, 25.82], [-3.51, -4.07, 26.6], [1.18, -8.18, 25.8]], "relaxed_positions_A": [[-0.0, -4.01, 6.6], [3.76, -7.83, 6.74], [0.0, -2.21, 6.98], [0.0, -0.22, 6.86], [-0.0, -5.75, 7.25], [-0.0, -2.32, 8.77], [-0.0, -5.62, 9.04], [-0.0, -2.17, 10.56], [3.75, -7.7, 10.76], [0.0, -5.76, 10.89], [0.0, -0.05, 11.11], [-0.0, -3.94, 11.15], [0.0, -2.0, 12.84], [0.0, -5.88, 12.87], [0.0, -0.18, 13.08], [-1.88, -4.3, 13.25], [0.0, -3.77, 13.46], [0.0, -0.33, 14.91], [0.0, -3.63, 15.24], [0.0, -0.19, 16.7], [0.0, -5.72, 16.9], [0.0, -3.78, 17.07], [-1.88, -4.13, 17.28], [0.0, -1.96, 17.31], [-0.01, -0.03, 18.97], [0.0, -3.9, 19.07], [-1.88, -4.26, 19.27], [-1.88, -2.34, 19.49], [-0.01, -1.77, 19.63], [-1.95, -4.56, 21.09], [-0.0, -1.45, 21.4], [-1.91, -4.35, 22.87], [0.03, -3.69, 22.79], [0.18, -1.79, 23.17], [-2.24, -2.5, 23.19], [-1.61, -6.15, 23.83], [-1.88, -10.06, 6.6], [-3.75, -7.83, 6.74], [-1.88, -8.27, 6.98], [-1.88, -6.28, 6.86], [3.75, -5.75, 7.25], [-1.88, -8.37, 8.77], [3.75, -5.62, 9.04], [-1.88, -8.22, 10.56], [-3.76, -7.7, 10.76], [3.75, -5.76, 10.89], [-1.88, -6.11, 11.11], [-1.88, -9.99, 11.15], [-1.88, -8.06, 12.84], [3.75, -5.88, 12.87], [-1.88, -6.23, 13.08], [1.88, -4.3, 13.25], [-1.88, -9.82, 13.46], [-1.88, -6.39, 14.91], [-1.88, -9.68, 15.24], [-1.88, -6.24, 16.7], [3.75, -5.72, 16.9], [-1.88, -9.84, 17.07], [1.88, -4.13, 17.28], [-1.88, -8.01, 17.31], [-1.87, -6.09, 18.97], [-1.88, -9.94, 19.01], [1.89, -4.25, 19.24], [1.87, -2.31, 19.45], [-1.87, -7.84, 19.59], [2.1, -4.43, 21.06], [-1.82, -7.63, 21.38], [1.91, -4.22, 22.82], [-1.88, -9.79, 23.41], [-1.81, -7.87, 23.15], [-3.67, -8.17, 23.28], [1.86, -5.92, 23.54], [1.88, -10.06, 6.6], [0.0, -7.83, 6.74], [1.88, -8.27, 6.98], [1.88, -6.28, 6.86], [-3.76, -5.75, 7.25], [1.88, -8.37, 8.77], [-3.76, -5.62, 9.04], [1.87, -8.22, 10.56], [-0.0, -7.7, 10.76], [-3.75, -5.76, 10.89], [1.88, -6.11, 11.11], [1.88, -9.99, 11.15], [1.88, -8.06, 12.84], [-3.75, -5.88, 12.87], [1.88, -6.23, 13.08], [0.0, -10.35, 13.25], [1.88, -9.82, 13.46], [1.88, -6.39, 14.91], [1.88, -9.68, 15.24], [1.88, -6.24, 16.7], [-3.75, -5.72, 16.9], [1.88, -9.84, 17.07], [0.0, -10.19, 17.28], [1.88, -8.01, 17.31], [1.87, -6.08, 18.98], [1.87, -9.96, 19.05], [-0.01, -10.31, 19.25], [-0.0, -8.39, 19.42], [1.87, -7.83, 19.62], [-0.12, -10.55, 21.08], [1.8, -7.59, 21.38], [-0.03, -10.46, 22.86], [-3.83, -4.54, 23.2], [1.78, -7.69, 23.24], [0.08, -8.45, 23.19], [5.25, -6.15, 23.77], [0.9, -5.58, 49.42], [4.41, -6.34, 48.16], [1.17, -4.16, 47.76], [2.96, -4.93, 46.53], [-0.01, -2.36, 46.79], [1.49, -6.76, 45.38], [-1.28, -9.65, 45.2], [-2.54, -8.17, 43.89], [-0.03, -5.17, 43.94], [1.51, -3.62, 42.54], [4.33, -6.65, 42.58], [0.1, -1.87, 41.2], [2.92, -5.36, 41.2], [-1.31, -9.67, 39.87], [1.51, -6.64, 39.84], [0.28, -5.13, 38.49], [-2.9, -8.16, 38.49], [4.33, -6.64, 37.11], [1.51, -3.62, 37.15], [2.91, -4.9, 35.78], [0.11, -2.34, 35.78], [1.51, -6.64, 34.44], [-1.31, -9.67, 34.41], [-2.53, -8.16, 33.06], [-0.08, -5.13, 33.06], [1.51, -3.62, 31.68], [4.33, -6.65, 31.73], [0.03, -1.96, 30.31], [2.96, -5.3, 30.38], [-1.3, -9.6, 28.92], [1.57, -6.66, 29.11], [0.32, -5.25, 27.77], [-2.75, -7.95, 27.49], [4.76, -6.53, 25.69], [1.23, -3.37, 26.83], [-0.44, -3.02, 25.44], [-4.74, -5.58, 49.42], [-1.22, -6.34, 48.16], [1.17, -10.21, 47.76], [-2.68, -4.93, 46.53], [-0.01, -8.41, 46.79], [-4.14, -6.76, 45.38], [-1.28, -3.59, 45.2], [3.09, -8.17, 43.89], [-0.03, -11.22, 43.94], [1.51, -9.67, 42.54], [-1.31, -6.65, 42.58], [0.1, -7.93, 41.2], [-2.71, -5.36, 41.2], [-1.31, -3.62, 39.87], [-4.12, -6.64, 39.84], [0.28, -11.19, 38.49], [2.73, -8.16, 38.49], [-1.31, -6.64, 37.11], [1.51, -9.67, 37.15], [-2.72, -4.9, 35.78], [0.11, -8.39, 35.78], [-4.12, -6.64, 34.44], [-1.31, -3.62, 34.41], [3.1, -8.16, 33.06], [-0.08, -11.18, 33.06], [1.51, -9.67, 31.68], [-1.31, -6.65, 31.73], [0.11, -7.96, 30.38], [-2.75, -5.38, 30.33], [-1.43, -3.63, 28.84], [-4.18, -6.69, 28.98], [0.29, -11.18, 27.63], [2.85, -7.81, 27.44], [-1.48, -5.84, 25.83], [-3.54, -4.12, 26.5], [1.13, -8.18, 25.73]], "largest_force_eV_per_A": 0.045}, "notes_on_the_results": {"warnings": ["MgSiAs₂'s bare levels, and so the dipole, are those of its partly filled plane, and may be far from a real surface's. So may the line-up, where the crystals hardly bond.", "The joined cell has rearranged, moving an atom of As in MgSiAs₂ by 1.3 Å, and another search could end elsewhere.", "The crystals have begun to react or mix, and the values include that. These atoms have lost at least half of their shortest bonds to their own crystal, and are bonded to the other: 1 As of MgSiAs₂ (from Mg to Al).", "Alone, the slab of MgSiAs₂ has rearranged, moving an atom of As by 1.9 Å. Its bare levels are that slab's, and the work is measured against it."]}, "run_times": ["structure search with the learned potential PET-MAD and D3 (180 atoms): 761 s on 16 vCPUs (AMD EPYC).", "r²SCAN+rVV10 potentials and edges of a bulk crystal in our DFT code, 2 runs (8 to 12 atoms): 6 to 14 s each on 16 vCPUs (AMD EPYC, Intel Xeon).", "HSE06 band edges of a bulk crystal in our DFT code, 2 runs (8 to 12 atoms): 10 to 16 s each on 16 vCPUs (AMD EPYC).", "r²SCAN+rVV10 relaxation of a slab in our DFT code, 3 runs (72 to 180 atoms): 67 to 580 s each on 16 vCPUs (Intel Xeon).", "r²SCAN+rVV10 single point of a slab in our DFT code, 3 runs (72 to 180 atoms): 117 to 413 s each on 16 vCPUs (Intel Xeon)."]}